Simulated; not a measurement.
{"series": "The cleavage of fcc crystals on (1 1 1), with Os on their sites, 1 in 4 cells", "what_changes": "the crystal", "about": "These values are gathered from the members' own records, and the series may have further members that aren't given here. A pair of members is compared in the methods that have both. The methods disagree on it if two put it in opposite orders, each by more than any stated margin, and it's otherwise too close to tell if one is within that margin. Signs are counted likewise. A percentage is null where the mean size is within the margin. Agreement between methods doesn't show that they're right.", "quantities": [{"quantity": "the change in the relaxed work of separation, in eV for each guest", "methods_and_checks": ["The work of separation is the energy to part the crystal at a cut, per unit area, and so is the sum of the two new faces' energies. The rigid one moves the two sides apart with no atom relaxed, and the traction is its slope with the opening. The relaxed work's change for each guest is the guest's energy on the new face less that in the crystal, which is the segregation energy in Rice and Wang's theory of embrittlement. A negative one weakens the crystal. The number of guests is fixed, as in a fast fracture, and every cell is neutral. r²SCAN relaxed a member in VASP 6.6.1 (a patched build), and any other functional is a single point on its structures, strained to its own lattice but for HSE06 and r²SCAN+rVV10. On the cases calculated so far, the main method missed its check against published measurements, most of them taken from abstracts or at second hand: against solutes' measured enthalpies of segregation to elements' surfaces, the sign was right in 63 of 69. The size was off by 85% (0.33 eV) at the median of 30, and typically 1.7 times the measured one, and the order was right in 87% of the pairs whose measurements differ by over 30%."], "members": [{"member": "Al", "r2SCAN": 0.48, "PBEsol": 0.56, "RPBE": 0.46, "r2SCAN+rVV10": 0.54}, {"member": "Cu", "note": "From either of two starts, a single point for PBEsol's value kept under half the moments of the state that it repeats, so it may be another magnetic state's. From either of two starts, a single point for RPBE's value kept under half the moments of the state that it repeats, so it may be another magnetic state's.", "r2SCAN": 0.5, "PBEsol": 0.52, "RPBE": 0.57, "r2SCAN+rVV10": 0.54}, {"member": "Rh", "note": "From either of two starts, a single point for PBEsol's value kept under half the moments of the state that it repeats, so it may be another magnetic state's. From either of two starts, a single point for RPBE's value kept under half the moments of the state that it repeats, so it may be another magnetic state's. r²SCAN gave the host's atoms at the faces moments of up to 0.41 μB, though the crystal isn't a magnet. It tends to overstate metals' magnetism.", "r2SCAN": 0.39, "PBEsol": 0.37, "RPBE": 0.4, "r2SCAN+rVV10": 0.39}, {"member": "Ir", "r2SCAN": 0.28, "PBEsol": 0.28, "RPBE": 0.29, "r2SCAN+rVV10": 0.27}], "agreement": {"margin": 0.03, "all methods": {"on_each_member's_sign": {"agree": 4, "disagree": 0}, "on_each_pair's_order": {"agree": 5, "disagree": 1}}, "PBEsol against r2SCAN": {"on_each_member's_sign": {"agree": 4, "disagree": 0}, "on_each_pair's_order": {"agree": 5, "disagree": 0, "too_close_to_tell": 1}, "mean_difference": 0.02, "mean_absolute_difference_as_percent_of_the_mean_size": 7.3, "mean_absolute_difference_in_changes_between_members_as_percent_of_their_mean_size": 42.7}, "RPBE against r2SCAN": {"on_each_member's_sign": {"agree": 4, "disagree": 0}, "on_each_pair's_order": {"agree": 5, "disagree": 0, "too_close_to_tell": 1}, "mean_difference": 0.0175, "mean_absolute_difference_as_percent_of_the_mean_size": 6.7, "mean_absolute_difference_in_changes_between_members_as_percent_of_their_mean_size": 36.0}, "r2SCAN+rVV10 against r2SCAN": {"on_each_member's_sign": {"agree": 4, "disagree": 0}, "on_each_pair's_order": {"agree": 5, "disagree": 0, "too_close_to_tell": 1}, "mean_difference": 0.0225, "mean_absolute_difference_as_percent_of_the_mean_size": 6.7, "mean_absolute_difference_in_changes_between_members_as_percent_of_their_mean_size": 33.3}}}, {"quantity": "the change in the peak of the rigid traction, in per cent", "methods_and_checks": ["The work of separation is the energy to part the crystal at a cut, per unit area, and so is the sum of the two new faces' energies. The rigid one moves the two sides apart with no atom relaxed, and the traction is its slope with the opening. The relaxed work's change for each guest is the guest's energy on the new face less that in the crystal, which is the segregation energy in Rice and Wang's theory of embrittlement. A negative one weakens the crystal. The number of guests is fixed, as in a fast fracture, and every cell is neutral. r²SCAN relaxed a member in VASP 6.6.1 (a patched build), and any other functional is a single point on its structures, strained to its own lattice but for HSE06 and r²SCAN+rVV10. On the cases calculated so far, the main method missed its check against published measurements, most of them taken from abstracts or at second hand: against solutes' measured enthalpies of segregation to elements' surfaces, the sign was right in 63 of 69. The size was off by 85% (0.33 eV) at the median of 30, and typically 1.7 times the measured one, and the order was right in 87% of the pairs whose measurements differ by over 30%."], "members": [{"member": "Al", "r2SCAN": 29.0, "PBEsol": 35.1, "RPBE": 33.7, "r2SCAN+rVV10": 29.0}, {"member": "Cu", "note": "From either of two starts, a single point for PBEsol's value kept under half the moments of the state that it repeats, so it may be another magnetic state's. From either of two starts, a single point for RPBE's value kept under half the moments of the state that it repeats, so it may be another magnetic state's.", "r2SCAN": 16.4, "PBEsol": 15.7, "RPBE": 21.6, "r2SCAN+rVV10": 15.9}, {"member": "Rh", "note": "From either of two starts, a single point for PBEsol's value kept under half the moments of the state that it repeats, so it may be another magnetic state's. From either of two starts, a single point for RPBE's value kept under half the moments of the state that it repeats, so it may be another magnetic state's. r²SCAN gave the host's atoms at the faces moments of up to 0.41 μB, though the crystal isn't a magnet. It tends to overstate metals' magnetism.", "r2SCAN": 7.8, "PBEsol": 6.4, "RPBE": 8.9, "r2SCAN+rVV10": 7.3}, {"member": "Ir", "r2SCAN": 4.5, "PBEsol": 3.9, "RPBE": 4.6, "r2SCAN+rVV10": 4.1}], "agreement": {"margin": 1.0, "all methods": {"on_each_member's_sign": {"agree": 4, "disagree": 0}, "on_each_pair's_order": {"agree": 6, "disagree": 0}}, "PBEsol against r2SCAN": {"on_each_member's_sign": {"agree": 4, "disagree": 0}, "on_each_pair's_order": {"agree": 6, "disagree": 0}, "mean_difference": 0.85, "mean_absolute_difference_as_percent_of_the_mean_size": 15.3, "mean_absolute_difference_in_changes_between_members_as_percent_of_their_mean_size": 27.5}, "RPBE against r2SCAN": {"on_each_member's_sign": {"agree": 4, "disagree": 0}, "on_each_pair's_order": {"agree": 6, "disagree": 0}, "mean_difference": 2.78, "mean_absolute_difference_as_percent_of_the_mean_size": 19.2, "mean_absolute_difference_in_changes_between_members_as_percent_of_their_mean_size": 23.0}, "r2SCAN+rVV10 against r2SCAN": {"on_each_member's_sign": {"agree": 4, "disagree": 0}, "on_each_pair's_order": {"agree": 6, "disagree": 0}, "mean_difference": -0.35, "mean_absolute_difference_as_percent_of_the_mean_size": 2.4, "mean_absolute_difference_in_changes_between_members_as_percent_of_their_mean_size": 1.9}}}]}